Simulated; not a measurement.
{"formula": "CaMgP2O7", "space_group": "P-1", "property": "Bader charges", "method": {"name": "r²SCAN, with Bader's analysis of the density", "program": "our DFT code", "known_error": "In our tests on over 100 crystals, our DFT code's and VASP's mean charges of an element differed by 0.01 e in the median, and by about 0.3 e at most, in perchlorates, where our DFT code's match a calculation with all the electrons."}, "notes": ["Sites are numbered by element in the order of the structure's list, and are given only where an element's atoms differ by 0.05 e or more.", "A Bader charge is not an oxidation state: in a salt it's usually smaller, and in an alloy it also counts how the atoms share the space.", "Our own script averages the atoms' charges, and gives any maximum of the density on a bond between two like atoms of a non-metal or metalloid to those atoms.", "The remaining notes are on the crystal's structure and ground state.", "The gap in r²SCAN is typically 20 to 30% too narrow, by our tests."], "values": {"mean_charges_e": {"Ca": 1.68, "Mg": 1.79, "P": 3.88, "O": -1.6}, "charges_of_unlike_sites_e": {"O1": -1.6, "O2": -1.57, "O3": -1.63, "O4": -1.6, "O5": -1.63, "O6": -1.6, "O7": -1.61}, "mean_basin_volumes_Å3": {"Ca": 12.3, "Mg": 4.9, "P": 2.7, "O": 14.8}}, "structure": {"cell": {"a": 6.437, "b": 6.531, "c": 6.622, "alpha": 66.14, "beta": 87.03, "gamma": 82.52}, "sites": [["Ca", "2i", 0.14, 0.2313, 0.3203], ["Mg", "2i", 0.3512, 0.4017, 0.7251], ["P", "2i", 0.142, 0.7307, 0.2493], ["P", "2i", 0.3709, 0.8615, 0.8276], ["O", "2i", 0.029, 0.3949, 0.7828], ["O", "2i", 0.066, 0.8838, 0.3631], ["O", "2i", 0.2195, 0.8947, 0.0169], ["O", "2i", 0.2716, 0.7066, 0.7534], ["O", "2i", 0.3283, 0.5542, 0.3646], ["O", "2i", 0.3743, 0.1023, 0.6575], ["O", "2i", 0.4158, 0.244, 0.063]], "relaxed_in": "r²SCAN", "starting_structure": "a guess, made by putting other elements into another crystal's structure, and relaxing or resizing it with learned potentials"}, "ground_state": {"method": "r²SCAN", "program": "our DFT code", "energy_above_hull_meV_per_atom": 0, "magnetic_order": "none"}, "run_times": {"this_property": ["Our DFT code, r²SCAN single point with Bader charges (22 atoms, 180 k-points): 17 s on 16 vCPUs (AMD EPYC)."]}}